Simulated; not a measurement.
{"reaction": "MoOF4 + cyclo[NHSiH2NHSiH2] → Mo(cyclo[NSiH2NHSiH2])(OH)F4", "site": "cyclo[NHSiH2NHSiH2] stands for a silazane ring of two Si. The surface is silicon nitride.", "what": "Addition across Mo=O. It breaks H–N, and makes Mo–N and H–O.", "about": "In area-selective deposition, unwanted growth often starts at a few sites or flaws of the surface that should stay bare. This is one first reaction at such a site, of a precursor, a fragment of one, an inhibitor, a co-reactant or a by-product. The second reactant is a small molecule that stands for one site of a surface, and its other groups only cap the bonds that would go on into the solid. It's free in the gas, so it lacks the solid's stiffness, crowding and neighbouring sites, and a cap that bends round and binds can set a value or a trend. Each molecule is taken as a monomer, though some dimerise, as many of Al's do. The entropies and rates are those of two free molecules, so they don't give a chance of sticking to a surface. The reaction was listed by rule, so the same pair may react faster in another way, and its molecules may never have been made. A complex may be held by a cap, and needn't be the lowest. Formulas show which atoms were joined at the start, and no multiple bonds.", "method": {"program": "PySCF 2.15.1, in Gaussian basis sets with density fitting. Elements beyond Kr have scalar-relativistic core potentials, and lighter ones no relativity.", "search": "The learned potential OrbMol-v2 searched each molecule's shapes, conformers and spins. It sought the path from random guesses with the bonds half made, and by drawing the free molecules together, and followed each saddle down on both sides. Isomers of one complex are taken to interconvert freely.", "structures": "The lowest few forms of each molecule and the lowest path's saddles were relaxed in ωB97X-D3(BJ), in def2-TZVP with def2-SVP on C and H. So were that path's intermediates, and the reactants' complex and the deepest one where the potential binds them by over 34 kJ/mol, in one whole spin. That functional also gave the harmonic vibrations (by finite differences), the dipoles, the Mayer bond orders and the Hirshfeld charges, whose free atoms are spherical, spin-restricted Hartree–Fock ones. A structure that is marked as repeated is ωB97X-V's instead, as are its vibrations.", "energies": "Single points on those structures in def2-TZVPD, with no counterpoise correction. ωB97M-V is the main method, and each molecule has the spin that is lowest in it. Open shells are unrestricted, and so is a singlet saddle, pair's complex or molecule with a partly filled d shell, where ωB97X-D3(BJ) finds that lower. Those states were tested for stability only in that functional, from which the others start. The d⁰ molecules of Cr, Ru and Os were tested too, unless a doubt says otherwise, but are taken as open shells only where all four functionals prefer that by 8 kJ/mol or more, since exact exchange favours it. Other singlet molecules are restricted and untested. r²SCAN has no exact exchange, and usually puts barriers too low. Spin–orbit coupling is left out, but for the levels of free O, OH and halogen atoms, which are from separate first-order PBE0 runs in our DFT code.", "CCSD(T)": "On restricted Hartree–Fock orbitals with a frozen core, in def2-TZVPP, plus MP2's change on going to def2-QZVPP. It isn't extrapolated to a complete basis. Transition metals' outer s and p shells, and the d shells of Ga to Br and In to I, are correlated in these valence bases with no counterpoise correction, which overbinds their saddles and complexes (by up to 26 kJ/mol, or 39%, in a few tests in MP2).", "thermal_terms": "Ideal gases at 1 bar, of rigid rotors with unscaled harmonic vibrations, each in one conformer. The entropy of modes under about 100 cm⁻¹ is damped by Grimme's formula. All the methods share these terms.", "rates": "Transition-state theory from the free reactants over each saddle, with Eckart's tunnelling. That is in series with their meeting, as hard spheres 5 Å across, and with the products' parting, by detailed balance with such a meeting (or for a single product, with its falling apart at kT/h). They're forward rates, in the limit of high pressure, with any complex in a steady state. An error of 10 kJ/mol changes one eightfold at 300 °C. The shared entropies' error can be tenfold too, and isn't in the spread."}, "known_errors": ["Against measurements on small molecules, ωB97M-V missed three of our five marks. Its reaction enthalpies are off by 7 kJ/mol on average (8%) in 27 cases with no transition metal, which passed, and by 20 (24%) in 14 with one, which missed. Its 16 rates of abstraction are off threefold on average, which passed. Its 12 other rates are off twentyfold, and their changes between like cases by 106%, which missed. The worst are its only two of transition metals: Ti(NMe2)4 with NH3 is ten million times too slow, for no known reason, and Fe(CO)4 with H2, which changes spin, 20,000 times too fast. Its 20 activation energies are off by 7 kJ/mol (42%), which missed. In that order CCSD(T), which lacks that Ti case, is off by 6%, 16%, elevenfold, eightfold and 21%. Four more cases have no calculated rate. Nearly all the rates are of silanes and germanes, and none is of Mo, W, Ru, Rh or Ir, nor of an exchange between centres, a silylation, an addition to an oxo or a transfer of O.", "In 47 random cases with a rate, most of them small, a separate search from other random starts gave one over ten times higher in 1 (2%), by 300,000 times, and over ten times lower in 2.", "DFT refines only the potential's lowest saddle for a stage, unless that fails. ", "No site's model was checked against a measurement on a surface. So a small difference between two sites may be chance."], "molecules": {"MoOF4": {"spin": "singlet", "charges_e": ["Mo +1.13"], "dipole_D": 0.24, "symmetry_number": 4}, "cyclo[NHSiH2NHSiH2]": {"spin": "singlet", "reacting_bonds": ["H–N 1.00 Å, order 0.96"], "dipole_D": 0.0, "symmetry_number": 4}, "Mo(cyclo[NSiH2NHSiH2])(OH)F4": {"repeated": "So it was repeated in ωB97X-V, which gave any structure and vibrations here. ", "spin": "singlet", "reacting_bonds": ["Mo–N 1.85 Å, order 1.30", "H–O 0.97 Å, order 0.93"], "charges_e": ["Mo +1.05"], "dipole_D": 5.15, "symmetry_number": 1}}, "the_parted_bond_in_the_product": "H–N 3.25 Å, order 0.00", "reaction_enthalpy_at_298_K_kJ_mol": {"ωB97M-V": 38.5, "PW6B95-D3(BJ)": 27.0, "PBE0-D3(BJ)": 28.4, "r²SCAN-D4": 19.9, "CCSD(T)": 39.3, "range": "19.4 kJ/mol, 63% of their mean size", "signs": "agree"}, "of_which_zero_point_kJ_mol": 5.3, "reaction_entropy_at_298_K_J_mol_K": -168.6, "ωB97M-V_reaction_free_energy_at_1_bar_kJ_mol": {"100 °C": 102.0, "200 °C": 119.6, "300 °C": 137.1, "400 °C": 154.4}, "paths": [{"whole_spin": "singlet", "tries": 128, "path": "The lowest found. A lower one may exist.", "stages": [{"saddle_between": "the reactants' complex and the product, by descents on the potential, whose saddle is like this one", "imaginary_mode_cm-1": "1117i", "enthalpy_over_the_free_reactants_at_298_K_kJ_mol": {"ωB97M-V": 136.3, "PW6B95-D3(BJ)": 132.2, "PBE0-D3(BJ)": 125.2, "r²SCAN-D4": 111.6, "CCSD(T)": 136.8, "range": "25.2 kJ/mol, 20% of their mean size", "signs": "agree"}, "of_which_zero_point_kJ_mol": -5.2, "entropy_at_298_K_J_mol_K": -169.3, "parting": ["H–N 1.50 Å, order 0.21"], "forming": ["Mo–N 2.09 Å, order 0.78", "H–O 1.09 Å, order 0.68"], "charge_on_the_first_reactants_atoms_e": 0.01, "structure_Å": "Mo 0.00 0.00 0.00; F 0.26 0.59 1.72; F -0.30 -0.19 -1.80; F 1.05 1.44 -0.49; F -1.75 0.55 0.16; O -0.24 -1.71 0.42; N 4.25 -0.69 -0.53; H 5.24 -0.63 -0.69; Si 2.89 -1.02 -1.53; H 2.87 -2.37 -2.16; H 2.56 -0.01 -2.55; N 1.86 -0.94 -0.09; H 0.81 -1.94 0.30; Si 3.27 -0.50 0.88; H 3.53 -1.47 1.98; H 3.19 0.86 1.46"}]}], "rates": {"°C": [100, 200, 300, 400], "log10_rate_constant_cm3_per_molecule_and_s": {"ωB97M-V": [-34.1, -30.1, -27.5, -25.6], "PW6B95-D3(BJ)": [-33.5, -29.7, -27.1, -25.3], "PBE0-D3(BJ)": [-32.5, -28.9, -26.5, -24.7], "r²SCAN-D4": [-30.6, -27.4, -25.2, -23.7], "CCSD(T)": [-34.1, -30.2, -27.5, -25.6], "range": [3.5, 2.8, 2.3, 1.9]}, "ωB97M-V_log10_chance_per_collision": [-24.5, -20.6, -18.0, -16.2], "ωB97M-V_limited_at_300_°C_by": "a saddle", "ωB97M-V_tunnelling_factor_at_the_highest_saddle": [2.5, 1.7, 1.4, 1.3]}, "doubts": ["Some of these results are doubtful; see the notes after them."], "notes_on_the_results": {"doubts": ["cyclo[NHSiH2NHSiH2] has an imaginary mode, of 164i cm⁻¹, which is counted as real. A lower structure may lie near."]}, "run_times": ["search over shapes, conformers and spins, with the learned potential OrbMol-v2, 3 runs (6 to 16 atoms): 22 to 159 s each on 4 vCPUs (AMD EPYC).", "ωB97X-D3(BJ) relaxations and vibrations, and single points in four functionals, in PySCF, 2 runs (6 to 10 atoms): 175 to 187 s each on 8 vCPUs (AMD EPYC).", "ωB97X-D3(BJ) relaxations and vibrations, and single points in four functionals, in PySCF (16 atoms): 3,220 s on 16 vCPUs (AMD EPYC).", "search for a reaction's path, with the learned potential OrbMol-v2, 2 runs (16 atoms): 362 to 363 s each on 16 vCPUs (AMD EPYC).", "ωB97X-D3(BJ) saddle search and vibrations, and single points in four functionals, in PySCF (16 atoms): 2,342 s on 16 vCPUs (AMD EPYC).", "ωB97X-D3(BJ) relaxation of a complex, its vibrations, and single points in four functionals, in PySCF (16 atoms): 2,052 s on 16 vCPUs (AMD EPYC).", "CCSD(T) in a triple-zeta basis, and MP2 in that and a quadruple-zeta one, in PySCF, 2 runs (16 atoms): 6,366 to 7,916 s each on 32 vCPUs (AMD EPYC).", "CCSD(T) in a triple-zeta basis, and MP2 in that and a quadruple-zeta one, in PySCF, 2 runs (6 to 10 atoms): 264 to 485 s each on 8 vCPUs (AMD EPYC).", "ωB97X-V relaxations and vibrations, and single points in four functionals, in PySCF (16 atoms): 1,504 s on 32 vCPUs (Intel Xeon)."]}